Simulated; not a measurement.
{"material": "P3₁21 Te(10-10) on F-43m ZnS(110)", "family": "junctions of semiconductors and insulators", "design": {"substrate": "ZnS", "film": "Te", "fit": 1}, "method": "One abrupt interface between two stoichiometric slabs in vacuum, at 0 K, with the film strained to the substrate. Indices are on the axes of each space group's standard setting. Each crystal was relaxed beforehand in r²SCAN+rVV10 in VASP. The learned potential PET-MAD ranked its faces and endings, and with D3 chose the arrangement, and but for magnetic metals and some other magnets set the film's thinning and inner displacements and each slab's far face, which DFT holds as they are. r²SCAN+rVV10 in our DFT code (PAW, 480 eV, dipole correction) relaxed up to 6 Å on each side of the interface, and the same atoms of each slab alone, for up to three pairs of endings. The values are those of the pair with the highest work of separation less the cost of its two cuts, which is the potential's less what the bare slabs gain in DFT. Band edges are those of the unstrained bulk crystals in HSE06, plus any spin–orbit shift from r²SCAN in VASP, lined up by the atoms' potentials in each slab's middle, and followed to the interface along any field there.", "check_against_measurements": {"summary": "The valence offsets were compared with published measurements on 103 pairs, whatever face was measured, and the conduction offsets on 40, many of them derived from measured gaps. They were 0.91 and 0.93 eV off (root mean square). Half of the valence offsets were within 0.38 eV, but 19 missed by over 1 eV, and the worst by 3.9 eV. Sorted afterwards, those with a face that is said to be made neutral by a partly filled plane, or with a warning of a field, did no better than predicting no change, and those with a gap of over 6 eV were about 1.2 eV off. The work and the dipole are unchecked. About a fifth of the library was added after this comparison: most of its magnets, ordered alloys and semimetals, every crystal of over 24 atoms, and those with Pr, Nd or a noble gas.", "properties": {"valence offset": {"bar": "missed, with a mean error in a change of 0.92 eV, against a bar of 0.35 and 1.76 for predicting no change", "least_change_taken_as_resolved": "0.95 eV"}, "conduction offset": {"bar": "missed, with a mean error in a change of 0.70 eV, against a bar of 0.35 and 1.42 for predicting no change", "least_change_taken_as_resolved": "0.95 eV"}}}, "known_limit": "Our DFT code often warns that a k-mesh, which is shifted off Γ, lacks the crystal's symmetry. For 107 bulk crystals with that warning, the HSE06 gaps were within 0.1 eV of VASP's. Its effect on the slabs is untested.", "warnings": ["Nothing tests how far the two crystals would react in time, or whether this interface could be grown. Other faces, endings or oxygen contents can give very different values."], "substrate": {"formula": "ZnS", "space_group": "F-43m", "lattice_lengths_A": [5.37, 5.37, 5.37], "face": "(110)", "cells_in_the_ending": 1, "outer_planes_before_relaxing": "ZnS, ZnS at 1.9 Å", "on_the_relaxed_bare_face": "each element's outermost atom lies at a depth of 0.0 Å for S and 0.6 Å for Zn", "hse06_gap_eV": 3.4, "r2scan_rvv10_gap_without_spin_orbit_coupling_eV": 2.7, "spin_orbit_coupling_included": true, "bare_ionisation_energy_eV": 6.79, "bare_electron_affinity_eV": 3.39}, "film": {"formula": "Te", "space_group": "P3_121", "lattice_lengths_A": [4.467, 4.467, 5.95], "face": "(10-10)", "cells_in_the_ending": 1, "outer_planes_before_relaxing": "Te, Te at 1.0 Å, Te at 2.1 Å", "note": "The lattice lengths are the unstrained crystal's, and the bare levels the strained film's.", "hse06_gap_eV": 0.41, "r2scan_rvv10_gap_without_spin_orbit_coupling_eV": 0.34, "spin_orbit_coupling_included": true, "bare_ionisation_energy_eV": 4.75, "bare_electron_affinity_eV": 4.34}, "fit": "3 cells of Te(10-10) on 4 of ZnS(110), with [1-21-3] along [1-10], in 81.6 Å² and 134 atoms; the film is strained by +4.2% and −1.8% in the plane and −2.4% along its normal", "values": {"valence_offset_eV": 1.74, "conduction_offset_eV": -1.25, "work_of_separation_J_per_m2": 0.22, "shortest_distance_across_A": 2.99, "interface_dipole_eV": -0.3, "alignment": "straddling (type I), with the lower conduction edge in Te and the higher valence edge in Te"}, "standard_errors": {}, "definitions": {"valence_offset_eV": "The film's valence edge less the substrate's.", "conduction_offset_eV": "The film's conduction edge less the substrate's.", "work_of_separation_J_per_m2": "The energy to part the interface into two relaxed slabs, with the film still strained.", "shortest_distance_across_A": "The shortest distance between an atom of the substrate and one of the film.", "interface_dipole_eV": "How far joining raises the film's levels against the substrate's, from where a common vacuum level puts them."}, "search": ["the learned potential PET-MAD, with D3's dispersion, relaxed 32 placings, and has a work of separation of 0.26 J/m² for this one", "ZnS ends, before relaxing and in one cell of its face, in ZnS, ZnS at 1.9 Å", "Te ends, before relaxing and in one cell of its face, in Te, Te at 1.0 Å, Te at 2.1 Å", "Te is chiral, and the search may have laid it in either hand"], "other_endings": [], "bonding": "shortest distance across 2.99 Å (Te–Zn, the film's atom first); contacts within 1.17 times their covalent radii and 0.7 Å of both atoms' shortest: Te–Zn 1.2 per nm² at 2.99 Å", "structure": {"cell_A": [[7.595, 0.0, 0.0], [0.0, 10.741, 0.0], [0.0, 0.0, 56.0]], "symbols": "Zn S Zn S Zn S Zn S Zn S Zn S Zn S Zn S Zn S Zn S Zn S Zn S Zn S Zn S Zn S Zn S Zn S Zn S Zn S Zn S Zn S Zn S Zn S Zn S Zn S Zn S Zn S Zn S Zn S Zn S Zn S Zn S Zn S Zn S Zn S Zn S Zn S Zn S Zn S Zn S Te Te Te Te Te Te Te Te Te Te Te Te Te Te Te Te Te Te Te Te Te Te Te Te Te Te Te Te Te Te Te Te Te Te Te Te Te Te Te Te Te Te Te Te Te Te Te Te Te Te Te Te Te Te", "substrate_atoms": 80, "positions_from_the_learned_potential_A": [[1.9, 3.07, 8.17], [3.8, 4.12, 7.61], [0.0, 10.74, 9.55], [1.9, 1.34, 9.65], [1.9, 2.7, 11.55], [0.0, 4.05, 11.5], [3.8, 5.37, 13.42], [1.9, 1.34, 13.42], [1.9, 2.69, 15.32], [3.8, 4.03, 15.32], [0.0, 0.0, 17.22], [1.9, 1.34, 17.22], [1.9, 2.69, 19.12], [0.0, 4.03, 19.12], [0.02, 0.03, 20.98], [1.91, 1.4, 21.06], [1.92, 2.71, 23.03], [7.58, 4.01, 22.93], [7.59, 0.29, 24.35], [1.85, 1.41, 24.96], [1.9, 8.44, 8.17], [3.8, 9.49, 7.61], [0.0, 5.37, 9.55], [1.9, 6.71, 9.65], [1.9, 8.07, 11.55], [0.0, 9.42, 11.5], [3.8, 10.74, 13.42], [1.9, 6.71, 13.42], [1.9, 8.06, 15.32], [3.8, 9.4, 15.32], [0.0, 5.37, 17.22], [1.9, 6.71, 17.22], [1.9, 8.06, 19.12], [0.0, 9.4, 19.12], [7.59, 5.36, 21.0], [1.9, 6.69, 21.0], [1.92, 7.99, 22.94], [0.03, 9.37, 22.83], [7.58, 5.74, 24.4], [1.91, 6.77, 24.87], [5.69, 3.07, 8.17], [7.59, 4.12, 7.61], [3.8, 10.74, 9.55], [5.7, 1.34, 9.65], [5.7, 2.7, 11.55], [3.8, 4.05, 11.5], [0.0, 5.37, 13.42], [5.7, 1.34, 13.42], [5.7, 2.69, 15.32], [0.0, 4.03, 15.32], [3.8, 0.0, 17.22], [5.7, 1.34, 17.22], [5.7, 2.69, 19.12], [3.8, 4.03, 19.12], [3.79, 0.02, 20.98], [5.7, 1.36, 21.03], [5.66, 2.69, 22.96], [3.8, 4.08, 23.03], [3.7, 0.28, 24.38], [5.64, 1.32, 24.82], [5.69, 8.44, 8.17], [7.59, 9.49, 7.61], [3.8, 5.37, 9.55], [5.7, 6.71, 9.65], [5.7, 8.07, 11.55], [3.8, 9.42, 11.5], [0.0, 10.74, 13.42], [5.7, 6.71, 13.42], [5.7, 8.06, 15.32], [0.0, 9.4, 15.32], [3.8, 5.37, 17.22], [5.7, 6.71, 17.22], [5.7, 8.06, 19.12], [3.8, 9.4, 19.12], [3.8, 5.34, 21.05], [5.69, 6.7, 21.01], [5.7, 8.05, 22.92], [3.78, 9.37, 22.85], [3.9, 5.62, 24.82], [5.76, 6.93, 24.9], [7.51, 4.41, 48.39], [0.65, 6.96, 47.53], [3.31, 6.76, 46.45], [6.31, 6.19, 44.58], [1.95, 5.2, 43.61], [2.1, 8.58, 42.61], [7.59, 4.4, 40.82], [0.69, 6.99, 39.84], [3.37, 6.79, 38.84], [6.33, 6.19, 37.05], [1.95, 5.2, 36.06], [2.1, 8.58, 35.06], [7.59, 4.4, 33.27], [0.69, 6.99, 32.29], [3.36, 6.76, 31.31], [6.3, 6.33, 29.17], [1.78, 5.2, 28.43], [2.23, 8.68, 27.49], [2.44, 0.83, 48.39], [3.18, 3.38, 47.53], [5.84, 3.18, 46.45], [1.24, 2.61, 44.58], [4.49, 1.62, 43.61], [4.64, 5.0, 42.61], [2.53, 0.82, 40.82], [3.22, 3.41, 39.84], [5.9, 3.21, 38.84], [1.26, 2.61, 37.05], [4.49, 1.62, 36.06], [4.64, 5.0, 35.06], [2.53, 0.82, 33.27], [3.22, 3.41, 32.29], [5.89, 3.23, 31.3], [1.19, 2.64, 29.57], [4.42, 1.66, 28.55], [4.39, 4.77, 27.48], [4.97, 7.99, 48.39], [5.71, 10.54, 47.53], [0.78, 10.34, 46.45], [3.78, 9.77, 44.58], [7.02, 8.78, 43.61], [7.17, 1.42, 42.61], [5.06, 7.98, 40.82], [5.75, 10.57, 39.84], [0.84, 10.37, 38.84], [3.79, 9.77, 37.05], [7.02, 8.78, 36.06], [7.17, 1.42, 35.06], [5.06, 7.98, 33.27], [5.75, 10.57, 32.29], [0.84, 10.37, 31.28], [3.84, 9.77, 29.53], [7.13, 8.89, 28.27], [7.07, 1.73, 27.56]], "relaxed_positions_A": [[1.9, 3.07, 8.17], [3.8, 4.12, 7.61], [0.0, 10.74, 9.55], [1.9, 1.34, 9.65], [1.9, 2.7, 11.55], [0.0, 4.05, 11.5], [3.8, 5.37, 13.42], [1.9, 1.34, 13.42], [1.9, 2.69, 15.32], [3.8, 4.03, 15.32], [0.0, 0.0, 17.22], [1.9, 1.34, 17.22], [1.9, 2.69, 19.12], [0.0, 4.03, 19.12], [0.02, 0.04, 20.98], [1.91, 1.39, 21.06], [1.92, 2.71, 23.03], [7.58, 4.01, 22.92], [7.59, 0.31, 24.36], [1.87, 1.42, 24.96], [1.9, 8.44, 8.17], [3.8, 9.49, 7.61], [0.0, 5.37, 9.55], [1.9, 6.71, 9.65], [1.9, 8.07, 11.55], [0.0, 9.42, 11.5], [3.8, 10.74, 13.42], [1.9, 6.71, 13.42], [1.9, 8.06, 15.32], [3.8, 9.4, 15.32], [0.0, 5.37, 17.22], [1.9, 6.71, 17.22], [1.9, 8.06, 19.12], [0.0, 9.4, 19.12], [7.59, 5.37, 21.0], [1.9, 6.7, 21.01], [1.92, 8.0, 22.94], [0.04, 9.38, 22.85], [7.59, 5.73, 24.4], [1.92, 6.76, 24.87], [5.69, 3.07, 8.17], [7.59, 4.12, 7.61], [3.8, 10.74, 9.55], [5.7, 1.34, 9.65], [5.7, 2.7, 11.55], [3.8, 4.05, 11.5], [0.0, 5.37, 13.42], [5.7, 1.34, 13.42], [5.7, 2.69, 15.32], [0.0, 4.03, 15.32], [3.8, 0.0, 17.22], [5.7, 1.34, 17.22], [5.7, 2.69, 19.12], [3.8, 4.03, 19.12], [3.79, 0.02, 20.99], [5.7, 1.36, 21.02], [5.66, 2.69, 22.96], [3.81, 4.08, 23.01], [3.71, 0.28, 24.4], [5.64, 1.33, 24.83], [5.69, 8.44, 8.17], [7.59, 9.49, 7.61], [3.8, 5.37, 9.55], [5.7, 6.71, 9.65], [5.7, 8.07, 11.55], [3.8, 9.42, 11.5], [0.0, 10.74, 13.42], [5.7, 6.71, 13.42], [5.7, 8.06, 15.32], [0.0, 9.4, 15.32], [3.8, 5.37, 17.22], [5.7, 6.71, 17.22], [5.7, 8.06, 19.12], [3.8, 9.4, 19.12], [3.8, 5.35, 21.04], [5.69, 6.71, 21.02], [5.72, 8.06, 22.94], [3.79, 9.37, 22.86], [3.91, 5.67, 24.72], [5.78, 6.93, 24.92], [7.48, 4.41, 48.4], [0.62, 6.95, 47.53], [3.28, 6.76, 46.45], [6.28, 6.19, 44.58], [1.93, 5.2, 43.61], [2.08, 8.57, 42.61], [7.56, 4.4, 40.82], [0.66, 6.99, 39.84], [3.34, 6.78, 38.84], [6.3, 6.19, 37.05], [1.93, 5.2, 36.06], [2.08, 8.57, 35.06], [7.56, 4.4, 33.28], [0.66, 6.99, 32.29], [3.35, 6.77, 31.31], [6.28, 6.27, 29.24], [1.76, 5.23, 28.51], [2.16, 8.69, 27.51], [2.41, 0.83, 48.4], [3.15, 3.37, 47.53], [5.82, 3.18, 46.45], [1.22, 2.61, 44.58], [4.46, 1.62, 43.61], [4.61, 4.99, 42.61], [2.5, 0.82, 40.82], [3.19, 3.41, 39.84], [5.87, 3.2, 38.84], [1.24, 2.61, 37.05], [4.46, 1.62, 36.06], [4.61, 4.99, 35.06], [2.5, 0.82, 33.28], [3.19, 3.41, 32.29], [5.89, 3.22, 31.32], [1.22, 2.61, 29.62], [4.39, 1.68, 28.61], [4.42, 4.86, 27.56], [4.95, 7.99, 48.4], [5.68, 10.53, 47.53], [0.75, 10.34, 46.45], [3.75, 9.77, 44.58], [6.99, 8.78, 43.61], [7.14, 1.41, 42.61], [5.03, 7.98, 40.82], [5.72, 10.57, 39.84], [0.81, 10.36, 38.84], [3.77, 9.77, 37.05], [6.99, 8.78, 36.06], [7.14, 1.41, 35.06], [5.03, 7.98, 33.28], [5.72, 10.57, 32.29], [0.84, 10.37, 31.3], [3.82, 9.76, 29.5], [7.03, 8.92, 28.33], [7.08, 1.64, 27.67]], "largest_force_eV_per_A": 0.029}, "run_times": ["structure search with the learned potential PET-MAD and D3 (134 atoms): 333 s on 16 vCPUs (AMD EPYC).", "r²SCAN+rVV10 potentials and edges of a bulk crystal in our DFT code, 2 runs (2 to 3 atoms): 4 s each on 16 vCPUs (AMD EPYC).", "HSE06 band edges of a bulk crystal in our DFT code, 2 runs (2 to 3 atoms): 7 to 9 s each on 16 vCPUs (AMD EPYC, Intel Xeon).", "r²SCAN+rVV10 relaxation of a slab in our DFT code, 3 runs (54 to 134 atoms): 29 to 239 s each on 16 vCPUs (AMD EPYC).", "r²SCAN+rVV10 single point of a slab in our DFT code, 3 runs (54 to 134 atoms): 34 to 179 s each on 16 vCPUs (AMD EPYC)."]}